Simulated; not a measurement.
{"reaction": "MoOF4 + (CH3)3CNH2 → MoO((CH3)3CNH)F3 + HF", "what": "Protolysis in the gas: the (CH3)3CNH of (CH3)3CNH2 takes the place of F on Mo, and that leaves with its H.", "about": "One reaction of two uncharged molecules in the gas. The first is a precursor for atomic layer or chemical vapour deposition, a fragment of one or the product of its earlier exchanges, and the other a co-reactant, etchant, by-product or radical that it may meet. Such reactions run where doses overlap, and are only analogues of those on a surface. The reaction was listed by rule, so the same pair may react faster in another way, and its molecules may never have been made. Each is taken as a monomer, though some, such as BH3 and many of Al's, dimerise. Formulas show which atoms are joined, and no multiple bonds.", "method": {"program": "PySCF 2.15.1, in Gaussian basis sets with density fitting. Elements beyond Kr have scalar-relativistic core potentials, and lighter ones no relativity.", "search": "The learned potential OrbMol-v2 searched each molecule's shapes, conformers and spins. It sought the path from random guesses with the bonds half made, and by drawing the free molecules together, and followed each saddle down on both sides. Isomers of one complex are taken to interconvert freely.", "structures": "The lowest few forms of each molecule and the lowest path's saddles were relaxed in ωB97X-D3(BJ), in def2-TZVP with def2-SVP on C and H. So were that path's intermediates, and the reactants' complex and the deepest one where the potential binds them by over 34 kJ/mol, in one whole spin. That functional also gave the harmonic vibrations (by finite differences), the dipoles, the Mayer bond orders and the Hirshfeld charges, whose free atoms are spherical, spin-restricted Hartree–Fock ones.", "energies": "Single points on those structures in def2-TZVPD, with no counterpoise correction. ωB97M-V is the main method, and each molecule has the spin that is lowest in it. Open shells are unrestricted, and so is a singlet saddle, pair's complex or molecule with a partly filled d shell, where ωB97X-D3(BJ) finds that lower. Those states were tested for stability only in that functional, from which the others start. The d⁰ molecules of Cr, Ru and Os were tested too, unless a doubt says otherwise, but are taken as open shells only where all four functionals prefer that by 8 kJ/mol or more, since exact exchange favours it. Other singlet molecules are restricted and untested. r²SCAN has no exact exchange, and usually puts barriers too low. Spin–orbit coupling is left out, but for the levels of free O, OH and halogen atoms, which are from separate first-order PBE0 runs in our DFT code.", "thermal_terms": "Ideal gases at 1 bar, of rigid rotors with unscaled harmonic vibrations, each in one conformer. The entropy of modes under about 100 cm⁻¹ is damped by Grimme's formula. All the methods share these terms.", "rates": "Transition-state theory from the free reactants over each saddle, with Eckart's tunnelling. That is in series with their meeting, as hard spheres 5 Å across, and with the products' parting, by detailed balance with such a meeting (or for a single product, with its falling apart at kT/h). They're forward rates, in the limit of high pressure, with any complex in a steady state. An error of 10 kJ/mol changes one eightfold at 300 °C. The shared entropies' error can be tenfold too, and isn't in the spread."}, "known_errors": ["Against measurements on small molecules, ωB97M-V missed three of our five marks. Its reaction enthalpies are off by 7 kJ/mol on average (8%) in 27 cases with no transition metal, which passed, and by 20 (24%) in 14 with one, which missed. Its 16 rates of abstraction are off threefold on average, which passed. Its 12 other rates are off twentyfold, and their changes between like cases by 106%, which missed. The worst are its only two of transition metals: Ti(NMe2)4 with NH3 is ten million times too slow, for no known reason, and Fe(CO)4 with H2, which changes spin, 20,000 times too fast. Its 20 activation energies are off by 7 kJ/mol (42%), which missed. In that order CCSD(T), which lacks that Ti case, is off by 6%, 16%, elevenfold, eightfold and 21%. Four more cases have no calculated rate. Nearly all the rates are of silanes and germanes, and none is of Mo, W, Ru, Rh or Ir, nor of an exchange between centres, a silylation, an addition to an oxo or a transfer of O.", "In 47 random cases with a rate, most of them small, a separate search from other random starts gave one over ten times higher in 1 (2%), by 300,000 times, and over ten times lower in 2.", "DFT refines only the potential's lowest saddle for a stage, unless that fails. "], "molecules": {"MoOF4": {"spin": "singlet", "reacting_bonds": ["Mo–F 1.84 Å, order 0.90"], "charges_e": ["Mo +1.13"], "dipole_D": 0.24, "symmetry_number": 4}, "(CH3)3CNH2": {"spin": "singlet", "reacting_bonds": ["H–N 1.02 Å, order 0.99"], "dipole_D": 1.29, "symmetry_number": 1}, "MoO((CH3)3CNH)F3": {"spin": "singlet", "reacting_bonds": ["Mo–N 1.88 Å, order 1.24"], "charges_e": ["Mo +0.99"], "dipole_D": 5.94, "symmetry_number": 1}, "HF": {"spin": "singlet", "reacting_bonds": ["H–F 0.93 Å, order 0.97"], "dipole_D": 1.9, "symmetry_number": 1}}, "reaction_enthalpy_at_298_K_kJ_mol": {"ωB97M-V": 11.8, "PW6B95-D3(BJ)": 1.6, "PBE0-D3(BJ)": 3.4, "r²SCAN-D4": 17.3, "range": "15.7 kJ/mol, 184% of their mean size", "signs": "too near zero to tell"}, "of_which_zero_point_kJ_mol": -8.0, "reaction_entropy_at_298_K_J_mol_K": -28.3, "ωB97M-V_reaction_free_energy_at_1_bar_kJ_mol": {"100 °C": 22.9, "200 °C": 26.3, "300 °C": 29.5, "400 °C": 32.8}, "paths": [{"whole_spin": "singlet", "tries": 176, "path": "The lowest found. A lower one may exist.", "stages": [{"saddle_between": "the reactants' complex and the products' complex, by descents on the potential, whose saddle is like this one", "imaginary_mode_cm-1": "232i", "enthalpy_over_the_free_reactants_at_298_K_kJ_mol": {"ωB97M-V": 20.3, "PW6B95-D3(BJ)": 21.7, "PBE0-D3(BJ)": 17.1, "r²SCAN-D4": 18.9, "range": "4.6 kJ/mol, 24% of their mean size", "signs": "agree"}, "of_which_zero_point_kJ_mol": -2.9, "entropy_at_298_K_J_mol_K": -176.8, "parting": ["Mo–F 2.40 Å, order 0.33", "H–N 1.44 Å, order 0.26"], "forming": ["Mo–N 2.06 Å, order 0.83", "H–F 1.06 Å, order 0.66"], "charge_on_the_first_reactants_atoms_e": -0.1, "structure_Å": "Mo 0.00 0.00 0.00; F -1.45 -1.14 -0.04; F -0.62 0.10 2.32; F 1.40 0.99 0.66; F -1.12 1.46 -0.08; O 0.57 -0.26 -1.51; C 3.00 -1.74 0.18; H 2.57 -2.33 -0.64; H 4.02 -2.10 0.36; H 3.07 -0.69 -0.14; C 2.15 -1.88 1.45; C 2.14 -3.34 1.90; H 1.77 -4.00 1.10; H 3.16 -3.67 2.16; H 1.51 -3.47 2.79; C 2.70 -1.00 2.58; H 2.11 -1.13 3.49; H 3.74 -1.28 2.80; H 2.69 0.07 2.30; N 0.73 -1.51 1.19; H 0.19 -2.35 0.98; H 0.00 -0.75 2.16"}], "lowest_complexes_found": [{"what": "the reactants' complex", "enthalpy_over_the_free_reactants_at_298_K_kJ_mol": {"ωB97M-V": -104.6, "PW6B95-D3(BJ)": -102.1, "PBE0-D3(BJ)": -100.3, "r²SCAN-D4": -101.6, "range": "4.3 kJ/mol, 4% of their mean size", "signs": "agree"}, "entropy_at_298_K_J_mol_K": -172.9, "parting": ["Mo–F 1.85 Å, order 0.90", "H–N 1.02 Å, order 0.96"], "forming": ["Mo–N 2.42 Å, order 0.36", "H–F 2.57 Å, order 0.00"], "charge_on_the_first_reactants_atoms_e": -0.19}]}], "rates": {"°C": [100, 200, 300, 400], "log10_rate_constant_cm3_per_molecule_and_s": {"ωB97M-V": [-18.5, -17.8, -17.3, -16.9], "PW6B95-D3(BJ)": [-18.7, -18.0, -17.4, -17.0], "PBE0-D3(BJ)": [-18.1, -17.4, -17.0, -16.7], "r²SCAN-D4": [-18.3, -17.7, -17.2, -16.8], "range": [0.6, 0.6, 0.4, 0.3]}, "ωB97M-V_log10_chance_per_collision": [-9.0, -8.3, -7.9, -7.5], "ωB97M-V_limited_at_300_°C_by": "a saddle", "ωB97M-V_tunnelling_factor_at_the_highest_saddle": [1.0, 1.0, 1.0, 1.0]}, "run_times": ["search over shapes, conformers and spins, with the learned potential OrbMol-v2, 4 runs (2 to 20 atoms): 12 to 58 s each on 4 vCPUs (AMD EPYC, Intel Xeon).", "ωB97X-D3(BJ) relaxations and vibrations, and single points in four functionals, in PySCF (6 atoms): 175 s on 8 vCPUs (AMD EPYC).", "ωB97X-D3(BJ) relaxations and vibrations, and single points in four functionals, in PySCF, 2 runs (2 to 16 atoms): 10 to 340 s each on 4 vCPUs (AMD EPYC).", "ωB97X-D3(BJ) relaxations and vibrations, and single points in four functionals, in PySCF (20 atoms): 1,496 s on 16 vCPUs (AMD EPYC).", "search for a reaction's path, with the learned potential OrbMol-v2, 2 runs (22 atoms): 475 to 1,203 s each on 16 vCPUs (AMD EPYC, Intel Xeon).", "ωB97X-D3(BJ) saddle search and vibrations, and single points in four functionals, in PySCF (22 atoms): 1,626 s on 16 vCPUs (AMD EPYC).", "ωB97X-D3(BJ) relaxation of a complex, its vibrations, and single points in four functionals, in PySCF (22 atoms): 2,134 s on 16 vCPUs (AMD EPYC)."]}